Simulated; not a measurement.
{"formula": "Y4MnSe7", "space_group": "Cm", "property": "effective masses", "method": {"name": "r²SCAN+rVV10 without spin–orbit coupling or phonons, as the bare bands' conductivity masses, averaged over each edge's carriers at 300 K", "program": "The DFT code and BoltzTraP2 26.3.1", "known_error": "We have no test on magnets, whose masses depend strongly on the functional."}, "notes": ["A carrier's mass is the harmonic mean over directions.", "The distance to the next band is the least at one k-point, among the states within 0.1 eV of the edge.", "The moments are held in their order, which a real crystal may have lost at 300 K. Another order, even of nearly the same energy, can halve or double a heavy mass.", "The remaining notes are on the crystal's structure and ground state.", "Without a U, the gap in r²SCAN+rVV10 of a compound with moments on an open d shell can be several times too narrow.", "r²SCAN+rVV10 can choose the wrong magnetic order, or give one to a crystal that really has none."], "structure": {"cell": {"a": 13.043, "b": 3.947, "c": 11.974, "beta": 105.32}, "sites": [["Y", "2a", 0, 0, 0], ["Y", "2a", 0.121, 0, 0.4387], ["Y", "2a", 0.307, 0, 0.2], ["Y", "2a", 0.6928, 0, 0.794], ["Mn", "2a", 0.8901, 0, 0.5827], ["Se", "2a", 0.0354, 0, 0.7819], ["Se", "2a", 0.2757, 0, 0.6528], ["Se", "2a", 0.3383, 0, 0.9529], ["Se", "2a", 0.5096, 0, 0.5215], ["Se", "2a", 0.6612, 0, 0.0563], ["Se", "2a", 0.7516, 0, 0.3659], ["Se", "2a", 0.967, 0, 0.2224]], "relaxed_in": "r²SCAN+rVV10", "starting_structure": "a guess, made by putting other elements into another crystal's structure, and relaxing or resizing it with learned potentials"}, "values": {"electron_mass_mₑ": 0.6, "electron_masses_by_direction_mₑ": {"along b": 0.32, "at 6° from a": 0.69, "at 6° from the normal to the ab plane": 2.4}, "electron_density_of_states_mass_mₑ": 0.75, "effective_density_of_conduction_states_at_300_K_per_cm3": 1.6e+19, "distance_to_the_next_conduction_band_of_its_spin_eV": 0.41, "hole_mass_mₑ": 1.0, "hole_masses_by_direction_mₑ": {"at 2° from the normal to the ab plane": 0.47, "at 2° from a": 1.9, "along b": 3.0}, "hole_density_of_states_mass_mₑ": 1.4, "effective_density_of_valence_states_at_300_K_per_cm3": 4e+19, "distance_to_the_next_valence_band_of_its_spin_eV": 0.17}, "ground_state": {"method": "r²SCAN+rVV10", "program": "dft", "energy_above_hull_meV_per_atom": 22, "magnetic_order": "antiferromagnetic"}, "notes_on_the_results": {"notes": ["The magnetic cell is twice as large as the crystal's primitive cell. That folds the bands, so the next band can be the same one, brought from another wavevector."]}, "run_times": {"this_property": ["r²SCAN+rVV10 single point with band energies, 6 runs (24 atoms, 80 k-points, spin-polarised): from 91 s (bands at 46 k-points) to 7.7 min (bands at 320 k-points) on 16 vCPUs (AMD EPYC), summing to 33 min.", "BoltzTraP2, band interpolation and Boltzmann transport (24 atoms, 12 bands, 811 irreducible k-points): 25 s on 4 vCPUs (AMD EPYC).", "Together these used 8.7 vCPU-hours."]}}